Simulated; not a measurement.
{"material": "R-3m Sb(0001) on Cmce BaSiN₂(010)", "family": "metals on semiconductors and insulators", "design": {"substrate": "BaSiN2", "film": "Sb", "fit": 1}, "method": "One abrupt interface between two stoichiometric slabs in vacuum, at 0 K, with the film strained to the substrate. Indices are on the axes of each space group's standard setting. Each crystal was relaxed beforehand in r²SCAN+rVV10 in VASP. The learned potential PET-MAD ranked its faces and endings, and with D3 chose the arrangement, and but for magnetic metals and some other magnets set the film's thinning and inner displacements and each slab's far face, which DFT holds as they are. r²SCAN+rVV10 in our DFT code (PAW, 480 eV, dipole correction) relaxed up to 6 Å on each side of the interface, and the same atoms of each slab alone, for up to three pairs of endings. The values are those of the pair with the highest work of separation less the cost of its two cuts, which is the potential's less what the bare slabs gain in DFT. Band edges are those of the unstrained bulk crystals in HSE06, plus any spin–orbit shift from r²SCAN in VASP, lined up by the atoms' potentials in each slab's middle, and followed to the interface along any field there.", "check_against_measurements": {"summary": "The barriers were compared with published measurements on 249 pairs, whatever face was measured and with a pair's two barriers related by its measured gap, and were 0.45 eV off for electrons and 0.53 for holes (root mean square), with the largest misses on wide gaps. Their differences between two substrates under one metal beat predicting none, though for electrons only narrowly without the gaps of over 5 eV, but those between two metals on one substrate didn't: they were 0.44 eV off against 0.38, though 70% of those measured at 0.2 eV or more had the right sign. The works were compared with those of 62 pairs, mostly from liquid drops on ceramics or glass and then raised by 28% (the median by which the solid metals' calculated surface energies exceed their liquids' measured surface tensions), and were 0.76 J/m² too high on average, most of all on nitrides, SiC and diamond, and their differences were worse than predicting none (1.04 against 0.54 J/m²). The dipole is unchecked. Where two metals' barriers were calculated to differ by 0.65 eV or more, the measured difference was typically a third of that, so a ranking of metals is the calculation's, and may not hold in real contacts. The 25 electron barriers that were calculated at 0.6 eV or less, with 1.5 eV or more for holes, were 0.5 eV too low on average. About a fifth of the library was added after this comparison: most of its magnets, ordered alloys and semimetals, every crystal of over 24 atoms, and those with Pr, Nd or a noble gas. Eleven electron barriers with those metals, seven of them Cr's, were then 0.77 eV off, or 0.43 without Cr on BN, which was 2.2 eV too low. Three more were stopped unfinished.", "properties": {"electron barrier": {"bar": "missed, with an error in a change of substrate of 0.63 eV, against a bar of 0.40 and 1.31 for predicting no change", "least_change_taken_as_resolved": "0.65 eV"}, "hole barrier": {"bar": "missed, with an error in a change of substrate of 0.80 eV, against a bar of 0.40 and 1.71 for predicting no change", "least_change_taken_as_resolved": "0.8 eV"}}, "failed": {"a barrier's change between two metals on one substrate": "an error of 0.44 eV, against a bar of 0.40 and 0.38 for predicting no change", "work of separation": "an error in a change of 1.04 J/m², against a bar of 0.45 and 0.54 for predicting no change"}}, "known_limit": "Against measurements of liquid metals on crystals with a gap, this method's works of separation did worse than predicting no change. They are those of ideal, clean faces, and can be many times the measured ones, above all on diamond, SiC and nitrides. Our DFT code often warns that a k-mesh, which is shifted off Γ, lacks the crystal's symmetry. For 107 bulk crystals with that warning, the HSE06 gaps were within 0.1 eV of VASP's. Its effect on the slabs is untested.", "warnings": ["Nothing tests how far the two crystals would react in time, or whether this interface could be grown. Other faces, endings or oxygen contents can give very different values."], "caution": "Some of these results are doubtful; see the notes after them.", "substrate": {"formula": "BaSiN2", "space_group": "Cmce", "lattice_lengths_A": [5.599, 11.371, 7.574], "face": "(010)", "cells_in_the_ending": 1, "outer_planes_before_relaxing": "Ba₂, N₄ at 0.7 Å, Si₂ at 1.3 Å, Si₂ at 2.4 Å", "on_the_relaxed_bare_face": "each element's outermost atom lies at a depth of 0.0 Å for Ba, 0.6 Å for N and 1.2 Å for Si", "hse06_gap_eV": 4.14, "r2scan_rvv10_gap_without_spin_orbit_coupling_eV": 3.4, "spin_orbit_coupling_included": true, "bare_ionisation_energy_eV": 2.33, "bare_electron_affinity_eV": -1.81}, "film": {"formula": "Sb", "space_group": "R-3m", "lattice_lengths_A": [4.33, 4.33, 11.337], "face": "(0001)", "cells_in_the_ending": 1, "outer_planes_before_relaxing": "Sb, Sb at 1.5 Å", "note": "The lattice lengths are the unstrained crystal's, and the bare levels the strained film's.", "bare_work_function_eV": 4.26}, "fit": "8 cells of Sb(0001) on 3 of BaSiN₂(010), with [10-10] along [001], in 127.2 Å² and 256 atoms; the film is strained by +1.0% and −3.0% in the plane and +1.3% along its normal", "values": {"electron_barrier_eV": 3.66, "hole_barrier_eV": 0.47, "work_of_separation_J_per_m2": 0.48, "shortest_distance_across_A": 3.67, "interface_dipole_eV": 2.41}, "standard_errors": {"electron_barrier_eV": 0.2, "hole_barrier_eV": 0.2, "interface_dipole_eV": 0.2}, "definitions": {"electron_barrier_eV": "The substrate's conduction edge less the Fermi level.", "hole_barrier_eV": "The Fermi level less the substrate's valence edge.", "work_of_separation_J_per_m2": "The energy to part the interface into two relaxed slabs, with the film still strained.", "shortest_distance_across_A": "The shortest distance between an atom of the substrate and one of the film.", "interface_dipole_eV": "How far joining raises the film's levels against the substrate's, from where a common vacuum level puts them.", "standard_errors": "Rough allowances for tied endings, a field in a slab, charge in r²SCAN's bands or a semimetal's gap on the k-mesh. They aren't statistical, and leave out the method's own error."}, "search": ["the learned potential PET-MAD, with D3's dispersion, relaxed 32 placings, and has a work of separation of 0.55 J/m² for this one", "BaSiN₂ ends, before relaxing and in one cell of its face, in Ba₂, N₄ at 0.7 Å, Si₂ at 1.3 Å, Si₂ at 2.4 Å", "Sb ends, before relaxing and in one cell of its face, in Sb, Sb at 1.5 Å"], "other_endings": [], "bonding": "shortest distance across 3.67 Å (Sb–Ba, the film's atom first); contacts within 1.17 times their covalent radii and 0.7 Å of both atoms' shortest: Sb–Ba 7.9 per nm² at 3.67–4.08 Å", "structure": {"cell_A": [[0.0, 7.574, 0.0], [-16.798, 0.0, 0.0], [0.0, 0.0, 50.4]], "symbols": "Ba Ba N N N N Si Si Si Si N N N N Ba Ba Ba Ba N N N N Si Si Si Si N N N N Ba Ba Ba Ba N N N N Si Si Si Si N N N N Ba Ba Ba Ba N N N N Si Si Si Si N N N N Ba Ba Ba Ba N N N N Si Si Si Si N N N N Ba Ba Ba Ba N N N N Si Si Si Si N N N N Ba Ba Ba Ba N N N N Si Si Si Si N N N N Ba Ba Ba Ba N N N N Si Si Si Si N N N N Ba Ba Ba Ba N N N N Si Si Si Si N N N N Ba Ba Ba Ba N N N N Si Si Si Si N N N N Ba Ba Ba Ba N N N N Si Si Si Si N N N N Ba Ba Ba Ba N N N N Si Si Si Si N N N N Ba Ba Sb Sb Sb Sb Sb Sb Sb Sb Sb Sb Sb Sb Sb Sb Sb Sb Sb Sb Sb Sb Sb Sb Sb Sb Sb Sb Sb Sb Sb Sb Sb Sb Sb Sb Sb Sb Sb Sb Sb Sb Sb Sb Sb Sb Sb Sb Sb Sb Sb Sb Sb Sb Sb Sb Sb Sb Sb Sb Sb Sb Sb Sb Sb Sb", "substrate_atoms": 192, "positions_from_the_learned_potential_A": [[-8.39, 0.37, 6.65], [-11.19, 3.43, 6.64], [-8.4, 3.13, 7.35], [-11.2, 0.67, 7.35], [-9.8, 5.69, 7.44], [-7.0, 5.69, 7.44], [-8.4, 4.82, 7.92], [-11.2, 6.56, 7.92], [-8.4, 2.72, 9.08], [-5.6, 1.09, 9.08], [-7.0, 1.9, 9.64], [-9.8, 1.9, 9.64], [-8.4, 4.39, 9.65], [-11.2, 6.99, 9.65], [-8.4, 7.06, 10.37], [-5.6, 4.32, 10.38], [-11.2, 0.49, 12.32], [-8.4, 3.3, 12.32], [-11.2, 3.18, 13.04], [-8.4, 0.61, 13.04], [-7.0, 5.68, 13.09], [-9.8, 5.68, 13.09], [-11.2, 4.85, 13.63], [-8.4, 6.51, 13.63], [-5.6, 2.72, 14.75], [-8.4, 1.06, 14.75], [-9.8, 1.89, 15.3], [-7.0, 1.89, 15.3], [-11.2, 4.4, 15.35], [-8.4, 6.96, 15.35], [-5.6, 7.08, 16.06], [-8.4, 4.28, 16.06], [-8.4, 0.49, 18.01], [-11.2, 3.3, 18.01], [-8.4, 3.18, 18.72], [-11.2, 0.61, 18.72], [-9.8, 5.68, 18.77], [-7.0, 5.68, 18.77], [-8.4, 4.85, 19.32], [-11.2, 6.51, 19.32], [-8.4, 2.72, 20.44], [-5.6, 1.06, 20.44], [-7.0, 1.89, 20.98], [-9.8, 1.89, 20.98], [-8.4, 4.4, 21.03], [-11.2, 6.96, 21.03], [-8.4, 7.08, 21.75], [-5.6, 4.28, 21.75], [-11.2, 0.5, 23.74], [-8.4, 3.25, 23.73], [-11.2, 3.17, 24.41], [-8.42, 0.57, 24.39], [-7.0, 5.67, 24.36], [-9.8, 5.66, 24.39], [-11.2, 4.85, 24.98], [-8.4, 6.47, 24.97], [-5.6, 2.77, 26.13], [-8.41, 1.0, 26.14], [-9.81, 1.87, 26.62], [-7.0, 1.89, 26.57], [-11.21, 4.43, 26.7], [-8.39, 6.89, 26.69], [-5.61, 7.24, 27.52], [-8.39, 4.12, 27.52], [-2.79, 0.37, 6.65], [-5.6, 3.43, 6.64], [-2.8, 3.13, 7.35], [-5.6, 0.67, 7.35], [-4.2, 5.69, 7.44], [-1.4, 5.69, 7.44], [-2.8, 4.82, 7.92], [-5.6, 6.56, 7.92], [-2.8, 2.72, 9.08], [-16.8, 1.09, 9.08], [-1.4, 1.9, 9.64], [-4.2, 1.9, 9.64], [-2.8, 4.39, 9.65], [-5.6, 6.99, 9.65], [-2.8, 7.06, 10.37], [-16.8, 4.32, 10.38], [-5.6, 0.49, 12.32], [-2.8, 3.3, 12.32], [-5.6, 3.18, 13.04], [-2.8, 0.61, 13.04], [-1.4, 5.68, 13.09], [-4.2, 5.68, 13.09], [-5.6, 4.85, 13.63], [-2.8, 6.51, 13.63], [-0.0, 2.72, 14.75], [-2.8, 1.06, 14.75], [-4.2, 1.89, 15.3], [-1.4, 1.89, 15.3], [-5.6, 4.4, 15.35], [-2.8, 6.96, 15.35], [-0.0, 7.08, 16.06], [-2.8, 4.28, 16.06], [-2.8, 0.49, 18.01], [-5.6, 3.3, 18.01], [-2.8, 3.18, 18.72], [-5.6, 0.61, 18.72], [-4.2, 5.68, 18.77], [-1.4, 5.68, 18.77], [-2.8, 4.85, 19.32], [-5.6, 6.51, 19.32], [-2.8, 2.72, 20.44], [-0.0, 1.06, 20.44], [-1.4, 1.89, 20.98], [-4.2, 1.89, 20.98], [-2.8, 4.4, 21.03], [-5.6, 6.96, 21.03], [-2.8, 7.08, 21.75], [-0.0, 4.28, 21.75], [-5.6, 0.52, 23.73], [-2.8, 3.25, 23.73], [-5.6, 3.2, 24.39], [-2.8, 0.58, 24.4], [-1.4, 5.67, 24.39], [-4.2, 5.68, 24.37], [-5.6, 4.88, 24.96], [-2.8, 6.48, 24.98], [-0.01, 2.76, 26.14], [-2.8, 1.01, 26.15], [-4.21, 1.89, 26.59], [-1.41, 1.89, 26.62], [-5.61, 4.45, 26.68], [-2.81, 6.9, 26.69], [-0.0, 7.21, 27.53], [-2.82, 4.14, 27.56], [-13.99, 0.37, 6.65], [-16.79, 3.43, 6.64], [-14.0, 3.13, 7.35], [-0.0, 0.67, 7.35], [-15.4, 5.69, 7.44], [-12.6, 5.69, 7.44], [-14.0, 4.82, 7.92], [-16.8, 6.56, 7.92], [-14.0, 2.72, 9.08], [-11.2, 1.09, 9.08], [-12.6, 1.9, 9.64], [-15.4, 1.9, 9.64], [-14.0, 4.39, 9.65], [-16.8, 6.99, 9.65], [-13.99, 7.06, 10.37], [-11.2, 4.32, 10.38], [-16.8, 0.49, 12.32], [-14.0, 3.3, 12.32], [0.0, 3.18, 13.04], [-14.0, 0.61, 13.04], [-12.6, 5.68, 13.09], [-15.4, 5.68, 13.09], [-16.8, 4.85, 13.63], [-14.0, 6.51, 13.63], [-11.2, 2.72, 14.75], [-14.0, 1.06, 14.75], [-15.4, 1.89, 15.3], [-12.6, 1.89, 15.3], [0.0, 4.4, 15.35], [-14.0, 6.96, 15.35], [-11.2, 7.08, 16.06], [-14.0, 4.28, 16.06], [-14.0, 0.49, 18.01], [-16.8, 3.3, 18.01], [-14.0, 3.18, 18.72], [0.0, 0.61, 18.72], [-15.4, 5.68, 18.77], [-12.6, 5.68, 18.77], [-14.0, 4.85, 19.32], [-16.8, 6.51, 19.32], [-14.0, 2.72, 20.44], [-11.2, 1.06, 20.44], [-12.6, 1.89, 20.98], [-15.4, 1.89, 20.98], [-14.0, 4.4, 21.03], [0.0, 6.96, 21.03], [-14.0, 7.08, 21.75], [-11.2, 4.28, 21.75], [-0.0, 0.51, 23.74], [-14.0, 3.24, 23.73], [-0.02, 3.18, 24.4], [-14.0, 0.56, 24.39], [-12.6, 5.65, 24.38], [-15.4, 5.66, 24.36], [-0.0, 4.86, 24.97], [-14.0, 6.45, 24.96], [-11.2, 2.74, 26.15], [-14.0, 0.99, 26.13], [-15.41, 1.87, 26.57], [-12.61, 1.86, 26.59], [-16.79, 4.44, 26.69], [-14.01, 6.88, 26.68], [-11.22, 7.19, 27.56], [-14.02, 4.09, 27.52], [-15.71, 4.1, 43.76], [-1.01, 5.39, 42.24], [-15.71, 6.71, 39.88], [-1.01, 0.43, 38.37], [-1.01, 5.47, 36.09], [-15.71, 6.75, 34.57], [-15.7, 4.3, 32.28], [-1.01, 5.57, 30.79], [-3.11, 4.1, 43.76], [-5.21, 5.39, 42.24], [-3.11, 6.71, 39.88], [-5.21, 0.43, 38.37], [-5.21, 5.47, 36.09], [-3.11, 6.76, 34.56], [-3.1, 4.24, 32.29], [-5.2, 5.55, 30.78], [-1.01, 0.31, 43.76], [-3.11, 1.61, 42.24], [-1.01, 2.93, 39.88], [-3.11, 4.22, 38.37], [-3.11, 1.68, 36.09], [-1.01, 2.97, 34.56], [-1.01, 0.53, 32.26], [-3.1, 1.76, 30.68], [-7.31, 4.1, 43.76], [-9.41, 5.39, 42.24], [-7.31, 6.71, 39.88], [-9.41, 0.43, 38.37], [-9.41, 5.47, 36.09], [-7.31, 6.76, 34.57], [-7.32, 4.27, 32.27], [-9.44, 5.62, 30.8], [-5.21, 0.31, 43.76], [-7.31, 1.61, 42.24], [-5.21, 2.93, 39.88], [-7.31, 4.22, 38.37], [-7.31, 1.68, 36.09], [-5.21, 2.97, 34.56], [-5.21, 0.51, 32.25], [-7.33, 1.78, 30.7], [-11.51, 4.1, 43.76], [-13.61, 5.39, 42.24], [-11.51, 6.71, 39.88], [-13.61, 0.43, 38.37], [-13.61, 5.47, 36.09], [-11.51, 6.76, 34.57], [-11.51, 4.31, 32.31], [-13.58, 5.65, 30.81], [-9.41, 0.31, 43.76], [-11.51, 1.61, 42.24], [-9.41, 2.93, 39.88], [-11.51, 4.22, 38.37], [-11.51, 1.68, 36.09], [-9.41, 2.97, 34.57], [-9.42, 0.56, 32.27], [-11.53, 1.84, 30.73], [-13.61, 0.31, 43.76], [-15.71, 1.61, 42.24], [-13.61, 2.93, 39.88], [-15.71, 4.22, 38.37], [-15.71, 1.68, 36.09], [-13.61, 2.97, 34.57], [-13.61, 0.58, 32.29], [-15.69, 1.82, 30.71]], "relaxed_positions_A": [[-8.39, 0.37, 6.65], [-11.19, 3.43, 6.64], [-8.4, 3.13, 7.35], [-11.2, 0.67, 7.35], [-9.8, 5.69, 7.44], [-7.0, 5.69, 7.44], [-8.4, 4.82, 7.92], [-11.2, 6.56, 7.92], [-8.4, 2.72, 9.08], [-5.6, 1.09, 9.08], [-7.0, 1.9, 9.64], [-9.8, 1.9, 9.64], [-8.4, 4.39, 9.65], [-11.2, 6.99, 9.65], [-8.4, 7.06, 10.37], [-5.6, 4.32, 10.38], [-11.2, 0.49, 12.32], [-8.4, 3.3, 12.32], [-11.2, 3.18, 13.04], [-8.4, 0.61, 13.04], [-7.0, 5.68, 13.09], [-9.8, 5.68, 13.09], [-11.2, 4.85, 13.63], [-8.4, 6.51, 13.63], [-5.6, 2.72, 14.75], [-8.4, 1.06, 14.75], [-9.8, 1.89, 15.3], [-7.0, 1.89, 15.3], [-11.2, 4.4, 15.35], [-8.4, 6.96, 15.35], [-5.6, 7.08, 16.06], [-8.4, 4.28, 16.06], [-8.4, 0.49, 18.01], [-11.2, 3.3, 18.01], [-8.4, 3.18, 18.72], [-11.2, 0.61, 18.72], [-9.8, 5.68, 18.77], [-7.0, 5.68, 18.77], [-8.4, 4.85, 19.32], [-11.2, 6.51, 19.32], [-8.4, 2.72, 20.44], [-5.6, 1.06, 20.44], [-7.0, 1.89, 20.98], [-9.8, 1.89, 20.98], [-8.4, 4.4, 21.03], [-11.2, 6.96, 21.03], [-8.4, 7.08, 21.75], [-5.6, 4.28, 21.75], [-11.2, 0.51, 23.71], [-8.4, 3.25, 23.71], [-11.2, 3.19, 24.4], [-8.41, 0.57, 24.4], [-7.0, 5.68, 24.39], [-9.8, 5.66, 24.41], [-11.2, 4.86, 24.99], [-8.4, 6.47, 24.98], [-5.6, 2.77, 26.13], [-8.41, 1.01, 26.14], [-9.8, 1.87, 26.59], [-7.0, 1.89, 26.54], [-11.2, 4.43, 26.7], [-8.39, 6.9, 26.7], [-5.61, 7.22, 27.46], [-8.39, 4.14, 27.47], [-2.79, 0.37, 6.65], [-5.6, 3.43, 6.64], [-2.8, 3.13, 7.35], [-5.6, 0.67, 7.35], [-4.2, 5.69, 7.44], [-1.4, 5.69, 7.44], [-2.8, 4.82, 7.92], [-5.6, 6.56, 7.92], [-2.8, 2.72, 9.08], [-16.8, 1.09, 9.08], [-1.4, 1.9, 9.64], [-4.2, 1.9, 9.64], [-2.8, 4.39, 9.65], [-5.6, 6.99, 9.65], [-2.8, 7.06, 10.37], [-16.8, 4.32, 10.38], [-5.6, 0.49, 12.32], [-2.8, 3.3, 12.32], [-5.6, 3.18, 13.04], [-2.8, 0.61, 13.04], [-1.4, 5.68, 13.09], [-4.2, 5.68, 13.09], [-5.6, 4.85, 13.63], [-2.8, 6.51, 13.63], [0.0, 2.72, 14.75], [-2.8, 1.06, 14.75], [-4.2, 1.89, 15.3], [-1.4, 1.89, 15.3], [-5.6, 4.4, 15.35], [-2.8, 6.96, 15.35], [0.0, 7.08, 16.06], [-2.8, 4.28, 16.06], [-2.8, 0.49, 18.01], [-5.6, 3.3, 18.01], [-2.8, 3.18, 18.72], [-5.6, 0.61, 18.72], [-4.2, 5.68, 18.77], [-1.4, 5.68, 18.77], [-2.8, 4.85, 19.32], [-5.6, 6.51, 19.32], [-2.8, 2.72, 20.44], [0.0, 1.06, 20.44], [-1.4, 1.89, 20.98], [-4.2, 1.89, 20.98], [-2.8, 4.4, 21.03], [-5.6, 6.96, 21.03], [-2.8, 7.08, 21.75], [0.0, 4.28, 21.75], [-5.6, 0.53, 23.71], [-2.8, 3.26, 23.71], [-5.59, 3.21, 24.39], [-2.8, 0.58, 24.41], [-1.4, 5.69, 24.41], [-4.2, 5.69, 24.4], [-5.6, 4.88, 24.98], [-2.8, 6.49, 24.99], [-0.01, 2.77, 26.14], [-2.8, 1.02, 26.15], [-4.2, 1.9, 26.57], [-1.41, 1.89, 26.59], [-5.61, 4.45, 26.69], [-2.81, 6.91, 26.7], [-0.0, 7.2, 27.47], [-2.81, 4.16, 27.5], [-13.99, 0.37, 6.65], [-16.79, 3.43, 6.64], [-14.0, 3.13, 7.35], [-0.0, 0.67, 7.35], [-15.4, 5.69, 7.44], [-12.6, 5.69, 7.44], [-14.0, 4.82, 7.92], [-16.8, 6.56, 7.92], [-14.0, 2.72, 9.08], [-11.2, 1.09, 9.08], [-12.6, 1.9, 9.64], [-15.4, 1.9, 9.64], [-14.0, 4.39, 9.65], [-16.8, 6.99, 9.65], [-13.99, 7.06, 10.37], [-11.2, 4.32, 10.38], [-16.8, 0.49, 12.32], [-14.0, 3.3, 12.32], [0.0, 3.18, 13.04], [-14.0, 0.61, 13.04], [-12.6, 5.68, 13.09], [-15.4, 5.68, 13.09], [-16.8, 4.85, 13.63], [-14.0, 6.51, 13.63], [-11.2, 2.72, 14.75], [-14.0, 1.06, 14.75], [-15.4, 1.89, 15.3], [-12.6, 1.89, 15.3], [0.0, 4.4, 15.35], [-14.0, 6.96, 15.35], [-11.2, 7.08, 16.06], [-14.0, 4.28, 16.06], [-14.0, 0.49, 18.01], [-16.8, 3.3, 18.01], [-14.0, 3.18, 18.72], [0.0, 0.61, 18.72], [-15.4, 5.68, 18.77], [-12.6, 5.68, 18.77], [-14.0, 4.85, 19.32], [-16.8, 6.51, 19.32], [-14.0, 2.72, 20.44], [-11.2, 1.06, 20.44], [-12.6, 1.89, 20.98], [-15.4, 1.89, 20.98], [-14.0, 4.4, 21.03], [0.0, 6.96, 21.03], [-14.0, 7.08, 21.75], [-11.2, 4.28, 21.75], [-0.0, 0.52, 23.71], [-14.0, 3.25, 23.7], [-0.02, 3.2, 24.4], [-14.0, 0.56, 24.39], [-12.6, 5.66, 24.4], [-15.4, 5.66, 24.39], [-0.01, 4.87, 24.98], [-14.0, 6.46, 24.98], [-11.2, 2.75, 26.15], [-14.0, 1.0, 26.13], [-15.41, 1.88, 26.54], [-12.6, 1.87, 26.57], [-16.8, 4.44, 26.7], [-14.01, 6.9, 26.69], [-11.21, 7.18, 27.49], [-14.01, 4.13, 27.44], [-15.71, 4.11, 43.73], [-1.01, 5.4, 42.21], [-15.71, 6.73, 39.86], [-1.01, 0.44, 38.34], [-1.01, 5.48, 36.06], [-15.71, 6.76, 34.53], [-15.7, 4.3, 32.22], [-1.01, 5.57, 30.73], [-3.11, 4.11, 43.73], [-5.21, 5.4, 42.21], [-3.11, 6.73, 39.86], [-5.21, 0.44, 38.34], [-5.21, 5.48, 36.06], [-3.11, 6.77, 34.53], [-3.1, 4.24, 32.22], [-5.2, 5.54, 30.72], [-1.01, 0.33, 43.73], [-3.11, 1.62, 42.21], [-1.01, 2.94, 39.86], [-3.11, 4.23, 38.34], [-3.11, 1.69, 36.06], [-1.01, 2.98, 34.54], [-1.01, 0.53, 32.19], [-3.1, 1.76, 30.61], [-7.31, 4.11, 43.73], [-9.41, 5.4, 42.21], [-7.31, 6.73, 39.86], [-9.41, 0.44, 38.34], [-9.41, 5.48, 36.06], [-7.31, 6.77, 34.53], [-7.32, 4.27, 32.21], [-9.43, 5.62, 30.74], [-5.21, 0.33, 43.73], [-7.31, 1.62, 42.21], [-5.21, 2.94, 39.86], [-7.31, 4.23, 38.34], [-7.31, 1.69, 36.06], [-5.21, 2.98, 34.53], [-5.21, 0.52, 32.17], [-7.32, 1.78, 30.63], [-11.51, 4.11, 43.73], [-13.61, 5.4, 42.21], [-11.51, 6.73, 39.86], [-13.61, 0.44, 38.34], [-13.61, 5.48, 36.06], [-11.51, 6.76, 34.54], [-11.51, 4.31, 32.25], [-13.59, 5.65, 30.76], [-9.41, 0.33, 43.73], [-11.51, 1.62, 42.21], [-9.41, 2.94, 39.86], [-11.51, 4.23, 38.34], [-11.51, 1.69, 36.06], [-9.41, 2.98, 34.54], [-9.41, 0.56, 32.21], [-11.51, 1.84, 30.66], [-13.61, 0.33, 43.73], [-15.71, 1.62, 42.21], [-13.61, 2.94, 39.86], [-15.71, 4.23, 38.34], [-15.71, 1.69, 36.06], [-13.61, 2.98, 34.54], [-13.6, 0.59, 32.23], [-15.69, 1.81, 30.64]], "largest_force_eV_per_A": 0.018}, "notes_on_the_results": {"warnings": ["Alone, the slab of BaSiN₂ has states deep in its gap, as a face that isn't fully reconstructed does. Its bare levels, the dipole and the work may therefore be far from a real surface's, and so may the line-up where the crystals hardly bond.", "The Fermi level has reached r²SCAN's own valence band, whose carriers hold it back, so the barriers are less sure. The edges are read just behind the relaxed atoms.", "Sb has few states at its Fermi level, which its faces, strain or doping can therefore move, and it's calculated without spin–orbit coupling."]}, "run_times": ["structure search with the learned potential PET-MAD and D3 (256 atoms): 560 s on 16 vCPUs (AMD EPYC).", "r²SCAN+rVV10 potentials and edges of a bulk crystal in our DFT code (16 atoms): 5 s on 16 vCPUs (AMD EPYC).", "HSE06 band edges of a bulk crystal in our DFT code (16 atoms): 11 s on 16 vCPUs (Intel Xeon).", "r²SCAN+rVV10 relaxation of a slab in our DFT code, 3 runs (64 to 256 atoms): 53 to 1,556 s each on 16 vCPUs (AMD EPYC, Intel Xeon).", "r²SCAN+rVV10 single point of a slab in our DFT code (256 atoms): 933 s on 60 vCPUs (Intel Xeon).", "r²SCAN+rVV10 single point of a slab in our DFT code, 2 runs (64 to 192 atoms): 57 to 192 s each on 16 vCPUs (Intel Xeon)."]}